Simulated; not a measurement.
{"formula": "CaTa2F11", "space_group": "Ibam", "property": "orbital make-up of the electronic states", "method": {"name": "r²SCAN, with Löwdin's projections of the states", "program": "our DFT code", "known_error": "In our tests on 61 crystals, our DFT code and VASP agreed within 0.05 eV on a centre and 1 point on a share nine times in ten, but another choice of orbitals often changes a share by 10 to 60% of itself, and typically moves a centre by 0.1 eV, or by 0.3 for an early metal's d and 0.7 for a metal's p."}, "notes": ["Our DFT code projects the states on free atoms' orbitals, made orthogonal by Löwdin's method, and our own script averages over energy, so counts and shares are approximate.", "A shell's centre is the mean energy of the middle 80% of its filled states, over all its element's atoms, and its marks are the means around their 10% and 90% points. Its count includes its share of the bonds, so a formally empty shell has one too.", "What a shell has below the lowest energy that is counted, as in the 2s bands of N, O and F, is left out, so its count can be short.", "Energies are from the Fermi level, and states are counted down to −12 eV. A shell may have gaps between its marks, so its centre is a mean and needn't be a level. Weight in a distant band can pull a mark far out, and the centre too.", "Densities of states are of both spins, and are converged to about 5%, except beside narrow peaks and in dips. Those at the Fermi level are averaged over about 0.1 eV, so beside a steep edge they take in its tail.", "The rest of the states lies in shells that aren't named, such as most elements' outer s, or in no orbital, as between the atoms. Most metals' empty p shells aren't projected on, so their neighbours' counts and shares take in part of that weight.", "The empty d shell of Ca is projected on for the shares, and not for the counts.", "The d shell of Ca is wide enough to take in part of the neighbours' states, so its weight at the Fermi level can be too high.", "These states are calculated without spin–orbit coupling, which would split Ta 5d.", "The remaining notes are on the crystal's structure and ground state.", "Without a U, r²SCAN can turn an insulating oxide or halide with moments into a metal.", "r²SCAN can give a metal moments that are too large, or that the real one lacks, and can choose the wrong order."], "caution": "The crystal's structure or ground state is in some doubt; see the notes after the results.", "structure": {"cell": {"a": 7.634, "b": 9.83, "c": 10.589}, "sites": [["Ca", "4a", 0, 0, 0.25], ["Ta", "8j", 0.135, 0.3192, 0], ["F", "4d", 0.5, 0, 0], ["F", "8j", 0.133, 0.7166, 0], ["F", "16k", 0.098, 0.1866, 0.1338], ["F", "16k", 0.2403, 0.0753, 0.3731]], "relaxed_in": "r²SCAN", "starting_structure": "a guess, made by putting other elements into a known structure and scaling its cell"}, "values": {"filled_shells": {"Ta 5d": {"electrons_per_atom": 2.2, "centre_eV": -8.15, "lower_mark_eV": -10.4, "upper_mark_eV": -0.4}, "F 2p": {"electrons_per_atom": 5.6, "centre_eV": -7.67, "lower_mark_eV": -9.7, "upper_mark_eV": -6.3}}, "states_at_the_fermi_level_per_eV_per_atom": 0.062, "mean_states_per_eV_per_atom_in_ranges_from_the_fermi_level": {"−1.5 to 0 eV": 0.048, "−0.3 to 0 eV": 0.11, "0 to 0.3 eV": 0.18, "0 to 1.5 eV": 0.36}, "shares_at_the_fermi_level_percent": {"Ta 5d": 76, "F 2p": 19, "the rest": 4}, "states_at_the_fermi_level_per_eV_per_atom_of_its_element": {"Ca 3d": 0.004, "Ta 5d": 0.33, "F 2p": 0.015}}, "ground_state": {"method": "r²SCAN", "program": "our DFT code", "energy_above_hull_meV_per_atom": 47, "magnetic_order": "ferromagnetic", "kind_of_order_is_decided_in_this_method": false}, "notes_on_the_results": {"notes": ["Within 1.5 eV of the Fermi level the density of states, per eV and atom and averaged over about 0.1 eV, is highest (0.69) at +0.75 eV. It stays above half of that from +0.58 to +1.13 eV. Unaveraged, it is under 0.002, as in a gap or a very light band, from about −5.93 to −0.63 eV.", "The remaining notes are on the crystal's structure and ground state.", "The magnetic order is undecided, since the lowest states are too close to rank with confidence."]}, "run_times": {"this_property": ["Our DFT code, r²SCAN single point with density of states, 2 runs (28 atoms, 6×6×6 k-mesh, 11×11×11 k-mesh for the density of states, spin-polarised): 2.5 min each on 16 vCPUs (AMD EPYC).", "Of these, the runs added for the analysis of the shells (methods run: r²SCAN) used 40 vCPU-minutes.", "Of these, the runs added for the analysis of the Fermi level (methods run: r²SCAN) used 41 vCPU-minutes.", "A calculation may also rest on runs that weren't added for it."]}}